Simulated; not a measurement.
{"formula": "Ag2Ta2(P2O7)3", "space_group": "P6_3/m", "property": "Bader charges", "method": {"name": "r²SCAN, with Bader's analysis of the density", "program": "our DFT code", "known_error": "In our tests on over 100 crystals, our DFT code's and VASP's mean charges of an element differed by 0.01 e in the median, and by about 0.3 e at most, in perchlorates, where our DFT code's match a calculation with all the electrons."}, "notes": ["Sites are numbered by element in the order of the structure's list, and are given only where an element's atoms differ by 0.05 e or more.", "A Bader charge is not an oxidation state: in a salt it's usually smaller, and in an alloy it also counts how the atoms share the space.", "Our own script averages the atoms' charges, and gives any maximum of the density on a bond between two like atoms of a non-metal or metalloid to those atoms.", "The values leave out spin–orbit coupling.", "The remaining notes are on the crystal's structure and ground state.", "r²SCAN puts Cu's and Ag's filled d levels too high, so such a compound's gap is typically 0.8 to 1.5 eV too narrow, and can close.", "With spin–orbit coupling a gap in r²SCAN is usually too narrow, so it needn't be nearer the real one than the gap without."], "caution": "The crystal's structure or ground state is in some doubt; see the notes after the results.", "structure": {"cell": {"a": 9.068, "c": 12.821}, "sites": [["Ag", "2a", 0, 0, 0.25], ["Ag", "2b", 0, 0, 0], ["Ta", "4f", "1/3", "2/3", 0.02], ["P", "12i", 0.0192, 0.365, 0.635], ["O", "6h", 0.4426, 0.398, 0.25], ["O", "12i", 0.059, 0.2266, 0.6276], ["O", "12i", 0.1376, 0.523, 0.5698], ["O", "12i", 0.1672, 0.688, 0.1075]], "relaxed_in": "r²SCAN", "starting_structure": "a guess, made by putting other elements into another crystal's structure, and relaxing or resizing it with learned potentials"}, "values": {"mean_charges_e": {"Ag": 0.79, "Ta": 3.18, "P": 3.89, "O": -1.49}, "charges_of_unlike_sites_e": {"O1": -1.6, "O2": -1.5, "O3": -1.46, "O4": -1.45}, "mean_basin_volumes_Å3": {"Ag": 19.5, "Ta": 8.9, "P": 2.9, "O": 16.5}}, "ground_state": {"method": "r²SCAN", "program": "our DFT code", "energy_above_hull_meV_per_atom": 0, "magnetic_order": "none"}, "notes_on_the_results": {"notes": ["The basins leave out 8% of the cell, where the density is under 0.001 electrons per bohr³.", "The remaining notes are on the crystal's structure and ground state.", "The ground state's band edges weren't searched for again with spin–orbit coupling, so its gap with that may be too wide."]}, "run_times": {"this_property": ["Our DFT code, r²SCAN single point with Bader charges (62 atoms, 48 k-points): 49 s on 16 vCPUs (AMD EPYC)."]}}